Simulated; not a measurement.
{"property": "ideal shear strength", "host": "InP", "host_structure": "wurtzite", "load": "shear on (1 0 -1 0) along [-1 2 -1 0]", "series": ["Ideal strengths of wurtzite InP", "The ideal strength of wurtzite crystals in shear on (1 0 -1 0) along [-1 2 -1 0]"], "definition": "The crystal's (1 0 -1 0) planes, whose normal is z, are sheared evenly towards [-1 2 -1 0], which is x, with its atoms and the other five stresses relaxed. The ideal strength is the first peak of the true stress against the engineering strain, along a path that keeps the cell's periodicity and the symmetry that the load leaves. It is an upper bound for a crystal with no defects, and real ones usually fail far below it.", "method": "r²SCAN, PBEsol and RPBE each relaxed the crystal and followed its own path, in VASP 6.6.1 (a patched build), in a cell of 4 atoms with 1,152 k-points and Gaussian smearing of 0.1 eV. All values are from plane waves to 600 eV and the PAW datasets In_d_GW and P_h. Stresses were corrected for the basis's Pulay stress. An optimiser of ours relaxed whatever the load's symmetry leaves free, until what was left should change the stress by about 1% or 0.02 GPa, though a point, even the peak, can be some 6% high where the crystal is about to give way. The highest point was then nudged, within that symmetry, and relaxed again more tightly. A fall of under 2% or 0.03 GPa isn't counted as a peak. The peak is the highest calculated point, so its strain can be off by half a step, and its stress can be about 2% low. HSE06 is a single point at r²SCAN's peak, on 81 k-points. Its stress is the slope of its energy along that path, with r²SCAN's change to the finer mesh added, so it only estimates its own peak. The runs had no spin, and at the highest stress a start from parallel moments found no lower state. r²SCAN's path was tested near its highest stress, and further back if it was unstable there. The test took the phonons by finite displacements (Phonopy), at the 4 wavevectors of a supercell of 16 atoms with 64 k-points, and long waves in every direction from the elastic constants under that stress. It misses instabilities at other wavevectors, and any that has healed by that strain. Wavevectors are in the conventional cell's reciprocal vectors. Gaps are those on the k-mesh. There is no spin–orbit coupling, zero-point motion or temperature.", "known_errors": "On the cases calculated so far, the main method missed its check against published measurements, most of them taken from abstracts or at second hand: a crystal's lowest limit in shear differed from the stress at an indenter's first pop-in by 38% (1.9 GPa) at the median of 22 crystals, and was the higher in 12, and the order was right in 83% of the pairs whose measurements differ by over 30%. In a sample of cases, a finer k-mesh with less smearing moved most peaks by under 1%, but several metals' by up to 7%. Where a curve pauses, the mesh can also decide whether that pause counts as the first peak, and so change the value severalfold. Single points in a second code, our DFT code, on the same structures gave most peak stresses within 2%, and all over 1 GPa within 6%. Where PBEsol's peak was estimated in the same way as HSE06's, as a test, it missed that functional's own by 1% at the median, but by over 10% in a few cases.", "peak_stress_GPa": {"r2SCAN": 5.89, "PBEsol": 5.1, "RPBE": 5.33, "HSE06": 6.31}, "agreement": "The methods span 1.21 GPa, or 21% of their mean size.", "strain_at_the_peak_percent": {"r2SCAN": 28.0, "PBEsol": 24.5, "RPBE": 28.0}, "how_the_path_ends": {"r2SCAN, PBEsol and RPBE": "The stress passes through a smooth peak."}, "earlier_instability": "In r²SCAN no tested phonon or long wave is clearly unstable at a strain of 24.5%, where the stress is 97% of its highest.", "peak_stress_over_modulus_under_this_load_r2SCAN": 0.173, "unstrained_crystal": {"space_group": "P6_3mc (186)", "conventional_cell_to_which_the_indices_refer": {"r2SCAN": {"a_ang": 4.168, "c_ang": 6.845, "gamma": 120.0}, "PBEsol": {"a_ang": 4.149, "c_ang": 6.811, "gamma": 120.0}, "RPBE": {"a_ang": 4.248, "c_ang": 6.967, "gamma": 120.0}}, "modulus_under_this_load_from_the_elastic_constants_r2SCAN_GPa": 34, "the_same_from_a_parabola_through_the_path's_first_three_points_r2SCAN_GPa": 34, "structure_r2SCAN": {"cell_ang": [[-2.084, 0.0, 3.61], [4.168, 0.0, 0.0], [0.0, 6.845, 0.0]], "atoms_ang": ["In 2.084 0.008 1.203", "In 0.000 3.431 2.407", "P 2.084 2.572 1.203", "P 0.000 5.994 2.407"]}}, "path_r2SCAN": {"columns": ["strain_percent", "stress_GPa", "energy_meV_per_atom", "volume_change_percent", "strain_along_z_percent", "the_In–P_bond_that_stretches_most_ang", "gap_eV"], "rows": ["0.0 | 0.0 | 0.0 | 0.0 | 0.0 | 2.555 | 1.09", "1.4 | 0.47 | 0.5 | 0.0 | 0.0 | 2.559 | 1.05", "3.5 | 1.17 | 3.3 | 0.0 | 0.1 | 2.565 | 0.98", "7.0 | 2.3 | 13.1 | -0.1 | 0.4 | 2.575 | 0.87", "10.5 | 3.31 | 29.0 | -0.3 | 0.8 | 2.585 | 0.76", "14.0 | 4.2 | 50.4 | -0.6 | 1.4 | 2.598 | 0.67", "17.5 | 4.9 | 76.1 | -1.0 | 2.0 | 2.611 | 0.59", "21.0 | 5.42 | 105.4 | -1.6 | 2.7 | 2.625 | 0.38", "24.5 | 5.73 | 136.8 | -2.3 | 3.3 | 2.639 | 0.19", "28.0 | 5.89 | 169.5 | -3.2 | 3.8 | 2.653 | 0.0", "31.5 | 5.85 | 202.2 | -4.2 | 4.3 | 2.666 | 0.0", "35.0 | 5.35 | 233.2 | -5.5 | 4.5 | 2.673 | 0.0"]}, "tests_of_stability_r2SCAN": {"columns": ["strain_percent", "lowest_phonon", "stiffness_of_the_softest_long_wave_GPa"], "rows": ["24.5 | 1.16 THz at q = (0.5, 0, 0) | 7.0"]}, "path_PBEsol_strain_percent_and_stress_GPa": "0.0 0.0; 1.4 0.45; 3.5 1.11; 7.0 2.15; 10.5 3.1; 14.0 3.9; 17.5 4.51; 21.0 4.92; 24.5 5.1; 28.0 5.05; 31.5 4.68", "path_RPBE_strain_percent_and_stress_GPa": "0.0 0.0; 1.4 0.42; 3.5 1.05; 7.0 2.06; 10.5 2.97; 14.0 3.77; 17.5 4.39; 21.0 4.87; 24.5 5.17; 28.0 5.33; 31.5 5.32; 35.0 4.92", "at_the_highest_stress_r2SCAN": {"space_group": "P2_1 (4)", "stresses_xx_yy_zz_yz_xz_xy_GPa_tension_positive": [0.0, 0.0, 0.0, 0.0, 5.89, 0.0], "bonds_in_the_cell_with_their_lengths_unstrained_and_here_ang": ["2 In–P: 2.56 to 2.65", "2 In–P: 2.56 to 2.64", "2 In–P: 2.56 to 2.55", "2 In–P: 2.56 to 2.52"], "structure": {"cell_ang": [[-0.98, 0.0, 3.749], [3.982, 0.0, 0.0], [0.0, 6.679, 0.0]], "atoms_ang": ["In 2.269 0.007 1.306", "In 0.732 3.346 2.443", "P 2.635 2.511 1.023", "P 0.367 5.851 2.725"]}}, "gaps_there_on_HSE06's_mesh_eV": {"HSE06": 0.73, "r2SCAN": 0.41}, "run_times": ["r²SCAN relaxation of the crystal, in VASP (4 atoms): 426 s on 16 vCPUs (Intel Xeon).", "r²SCAN relaxations along the path, in VASP, 3 runs (4 atoms): 1,019 to 1,289 s each on 16 vCPUs (AMD EPYC, Intel Xeon).", "r²SCAN single point at the peak, and a trial of moments, in VASP (4 atoms): 522 s on 16 vCPUs (AMD EPYC).", "HSE06 single point at the peak, in VASP (4 atoms): 990 s on 32 vCPUs (AMD EPYC).", "r²SCAN single point at the peak, in VASP (4 atoms): 27 s on 16 vCPUs (AMD EPYC).", "r²SCAN phonons and stiffness of the unstrained crystal, in VASP (32 atoms): 4,390 s on 32 vCPUs (AMD EPYC).", "r²SCAN phonons and stiffness of the strained crystal, in VASP (16 atoms): 3,047 s on 32 vCPUs (AMD EPYC).", "PBEsol relaxation of the crystal, in VASP (4 atoms): 66 s on 16 vCPUs (Intel Xeon).", "PBEsol relaxations along the path, in VASP (4 atoms): 812 s on 16 vCPUs (Intel Xeon).", "RPBE relaxation of the crystal, in VASP (4 atoms): 83 s on 16 vCPUs (AMD EPYC).", "RPBE relaxations along the path, in VASP (4 atoms): 1,167 s on 16 vCPUs (AMD EPYC)."]}